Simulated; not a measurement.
{"material": "I-42d CaGeN₂(101) on P6₃mc BeO(10-10)", "family": "junctions of semiconductors and insulators", "design": {"substrate": "BeO", "film": "CaGeN2", "fit": 1}, "method": "One abrupt interface between two stoichiometric slabs in vacuum, at 0 K, with the film strained to the substrate. Indices are on the axes of each space group's standard setting. Each crystal was relaxed beforehand in r²SCAN+rVV10 in VASP. The learned potential PET-MAD ranked its faces and endings, and with D3 chose the arrangement, and but for magnetic metals and some other magnets set the film's thinning and inner displacements and each slab's far face, which DFT holds as they are. r²SCAN+rVV10 in our DFT code (PAW, 480 eV, dipole correction) relaxed up to 6 Å on each side of the interface, and the same atoms of each slab alone, for up to three pairs of endings. The values are those of the pair with the highest work of separation less the cost of its two cuts, which is the potential's less what the bare slabs gain in DFT. Band edges are those of the unstrained bulk crystals in HSE06, plus any spin–orbit shift from r²SCAN in VASP, lined up by the atoms' potentials in each slab's middle, and followed to the interface along any field there.", "check_against_measurements": {"summary": "The valence offsets were compared with published measurements on 103 pairs, whatever face was measured, and the conduction offsets on 40, many of them derived from measured gaps. They were 0.91 and 0.93 eV off (root mean square). Half of the valence offsets were within 0.38 eV, but 19 missed by over 1 eV, and the worst by 3.9 eV. Sorted afterwards, those with a face that is said to be made neutral by a partly filled plane, or with a warning of a field, did no better than predicting no change, and those with a gap of over 6 eV were about 1.2 eV off. The work and the dipole are unchecked. About a fifth of the library was added after this comparison: most of its magnets, ordered alloys and semimetals, every crystal of over 24 atoms, and those with Pr, Nd or a noble gas.", "properties": {"valence offset": {"bar": "missed, with a mean error in a change of 0.92 eV, against a bar of 0.35 and 1.76 for predicting no change", "least_change_taken_as_resolved": "0.95 eV"}, "conduction offset": {"bar": "missed, with a mean error in a change of 0.70 eV, against a bar of 0.35 and 1.42 for predicting no change", "least_change_taken_as_resolved": "0.95 eV"}}}, "warnings": ["Nothing tests how far the two crystals would react in time, or whether this interface could be grown. Other faces, endings or oxygen contents can give very different values."], "caution": "Some of these results are doubtful; see the notes after them.", "substrate": {"formula": "BeO", "space_group": "P6_3mc", "lattice_lengths_A": [2.689, 2.689, 4.366], "face": "(10-10)", "cells_in_the_ending": 1, "outer_planes_before_relaxing": "BeO, BeO at 0.8 Å, BeO at 2.3 Å", "on_the_relaxed_bare_face": "each element's outermost atom lies at a depth of 0.0 Å for O and 0.2 Å for Be", "hse06_gap_eV": 9.59, "r2scan_rvv10_gap_without_spin_orbit_coupling_eV": 8.51, "spin_orbit_coupling_included": false, "bare_ionisation_energy_eV": 8.48, "bare_electron_affinity_eV": -1.11}, "film": {"formula": "CaGeN2", "space_group": "I-42d", "lattice_lengths_A": [5.435, 5.435, 7.067], "face": "(101)", "cells_in_the_ending": 2, "outer_planes_before_relaxing": "N, Ca₂ at 0.5 Å, Ge₂N₂ at 1.5 Å, N₂ at 2.2 Å", "on_the_relaxed_bare_face": "each element's outermost atom lies at a depth of 0.0 Å for N, 0.2 Å for Ca and 1.6 Å for Ge", "note": "The lattice lengths are the unstrained crystal's, and the bare levels the strained film's.", "hse06_gap_eV": 4.01, "r2scan_rvv10_gap_without_spin_orbit_coupling_eV": 3.28, "spin_orbit_coupling_included": true, "bare_ionisation_energy_eV": 4.06, "bare_electron_affinity_eV": 0.05}, "fit": "2 cells of CaGeN₂(101) on 4 of BeO(10-10), with [010] along [1-210], in 47.0 Å² and 192 atoms; the film is strained by −1.1% and −2.1% in the plane and +1.0% along its normal", "values": {"valence_offset_eV": 3.21, "conduction_offset_eV": -2.38, "work_of_separation_J_per_m2": 1.53, "shortest_distance_across_A": 1.6, "interface_dipole_eV": -1.22, "alignment": "straddling (type I), with the lower conduction edge in CaGeN₂ and the higher valence edge in CaGeN₂"}, "standard_errors": {}, "definitions": {"valence_offset_eV": "The film's valence edge less the substrate's.", "conduction_offset_eV": "The film's conduction edge less the substrate's.", "work_of_separation_J_per_m2": "The energy to part the interface into two relaxed slabs, with the film still strained.", "shortest_distance_across_A": "The shortest distance between an atom of the substrate and one of the film.", "interface_dipole_eV": "How far joining raises the film's levels against the substrate's, from where a common vacuum level puts them."}, "search": ["the learned potential PET-MAD, with D3's dispersion, relaxed 32 placings of 2 pairs of endings, and has a work of separation of 1.69 J/m² for this one", "BeO ends, before relaxing and in one cell of its face, in BeO, BeO at 0.8 Å, BeO at 2.3 Å", "CaGeN₂(101) is made neutral by a partly filled outer plane, and ends, before relaxing and in 2 cells of its face, in N, Ca₂ at 0.5 Å, Ge₂N₂ at 1.5 Å, N₂ at 2.2 Å"], "other_endings": ["in the same DFT with CaGeN₂ ending in Ca, N at 0.5 Å, Ca at 1.1 Å, Ge₂N₂ at 2.1 Å, which ranks 0.17 J/m² behind: valence offset +3.58 eV, conduction offset −2.01 eV, dipole −1.09 eV and work of separation 1.48 J/m², with a bare ionisation energy of 3.82 eV for CaGeN₂ and N–Be nearest across (its joined cell's furthest atom, of Ca, moved 0.97 Å; less sure, for states deep in a bare slab's gap)"], "bonding": "shortest distance across 1.60 Å (N–Be, the film's atom first); contacts within 1.17 times their covalent radii and 0.7 Å of both atoms' shortest: N–Be 2.1 per nm² at 1.60 Å, Ca–O 8.5 per nm² at 2.42–2.59 Å, Ca–Be 6.4 per nm² at 2.82–2.97 Å", "structure": {"cell_A": [[5.377, 0.0, 0.0], [0.0, 8.732, 0.0], [0.0, 0.0, 51.2]], "symbols": "Be O Be O Be O Be O Be O Be O Be O Be O Be O Be O Be O Be O Be O Be O Be O Be O Be O Be O Be O Be O Be O Be O Be O Be O Be O Be O Be O Be O Be O Be O Be O Be O Be O Be O Be O Be O Be O Be O Be O Be O Be O Be O Be O Be O Be O Be O Be O Be O Be O Be O Be O Be O Be O Be O Be O Be O N Ca Ca N N Ge Ge N N Ge Ge N N Ca Ca N N Ca Ca N N Ge Ge N N Ge Ge N N Ca Ca N N Ca Ca N N Ge Ge N N Ge Ge N N Ca Ca N N Ca Ca N N Ge Ge N N Ge Ge N N Ca Ca N N Ca Ca N N Ge Ge N N Ge Ge N N Ca Ca N", "substrate_atoms": 112, "positions_from_the_learned_potential_A": [[2.69, 4.23, 6.87], [2.69, 2.74, 6.65], [1.34, 2.2, 7.28], [1.34, 0.54, 7.35], [1.34, 4.35, 8.97], [1.34, 2.72, 8.94], [2.69, 2.19, 9.69], [2.69, 0.54, 9.7], [2.69, 4.37, 11.26], [2.69, 2.72, 11.26], [1.34, 2.18, 12.03], [1.34, 0.53, 12.03], [1.34, 4.37, 13.58], [1.34, 2.72, 13.58], [2.69, 2.18, 14.36], [2.69, 0.53, 14.36], [2.69, 4.37, 15.91], [2.69, 2.72, 15.91], [1.34, 2.18, 16.69], [1.34, 0.53, 16.69], [1.35, 4.36, 18.23], [1.35, 2.72, 18.26], [5.36, 2.17, 18.99], [0.0, 0.53, 19.01], [2.69, 4.34, 20.69], [2.71, 2.72, 20.65], [1.35, 2.08, 21.03], [1.36, 0.57, 21.32], [2.69, 8.59, 6.87], [2.69, 7.11, 6.65], [1.34, 6.56, 7.28], [1.34, 4.9, 7.35], [1.34, 8.72, 8.97], [1.34, 7.09, 8.94], [2.69, 6.56, 9.69], [2.69, 4.9, 9.7], [2.69, 8.73, 11.26], [2.69, 7.08, 11.26], [1.34, 6.55, 12.03], [1.34, 4.9, 12.03], [1.34, 8.73, 13.58], [1.34, 7.08, 13.58], [2.69, 6.55, 14.36], [2.69, 4.9, 14.36], [2.69, 8.73, 15.91], [2.69, 7.08, 15.91], [1.34, 6.55, 16.69], [1.34, 4.9, 16.69], [1.34, 0.02, 18.23], [1.34, 7.09, 18.24], [5.38, 6.54, 18.93], [5.38, 4.91, 19.0], [2.7, 0.03, 20.55], [2.67, 7.08, 20.57], [1.33, 6.4, 21.0], [1.31, 4.93, 21.35], [5.38, 4.23, 6.87], [5.38, 2.74, 6.65], [4.03, 2.2, 7.28], [4.03, 0.54, 7.35], [4.03, 4.35, 8.97], [4.03, 2.72, 8.94], [5.38, 2.19, 9.69], [5.38, 0.54, 9.7], [5.38, 4.37, 11.26], [5.38, 2.72, 11.26], [4.03, 2.18, 12.03], [4.03, 0.53, 12.03], [4.03, 4.37, 13.58], [4.03, 2.72, 13.58], [5.38, 2.18, 14.36], [5.38, 0.53, 14.36], [5.38, 4.37, 15.91], [5.38, 2.72, 15.91], [4.03, 2.18, 16.69], [4.03, 0.53, 16.69], [4.02, 4.36, 18.23], [4.03, 2.72, 18.25], [2.72, 2.19, 19.02], [2.68, 0.54, 18.99], [5.37, 4.36, 20.54], [0.02, 2.73, 20.57], [4.16, 2.05, 21.53], [4.0, 0.47, 21.27], [5.38, 8.59, 6.87], [5.38, 7.11, 6.65], [4.03, 6.56, 7.28], [4.03, 4.9, 7.35], [4.03, 8.72, 8.97], [4.03, 7.09, 8.94], [5.38, 6.56, 9.69], [5.38, 4.9, 9.7], [5.38, 8.73, 11.26], [5.38, 7.08, 11.26], [4.03, 6.55, 12.03], [4.03, 4.9, 12.03], [4.03, 8.73, 13.58], [4.03, 7.08, 13.58], [5.38, 6.55, 14.36], [5.38, 4.9, 14.36], [5.38, 8.73, 15.91], [5.38, 7.08, 15.91], [4.03, 6.55, 16.69], [4.03, 4.9, 16.69], [4.04, 0.02, 18.23], [4.03, 7.09, 18.25], [2.68, 6.52, 18.94], [2.69, 4.9, 19.04], [5.36, 0.02, 20.63], [0.01, 7.09, 20.57], [4.02, 6.45, 21.02], [4.05, 4.97, 21.33], [4.6, 2.96, 44.55], [5.17, 0.83, 44.38], [2.71, 4.02, 44.07], [1.37, 1.87, 43.09], [3.89, 6.01, 43.09], [2.89, 7.42, 42.67], [0.01, 3.16, 42.93], [3.71, 0.24, 42.48], [0.99, 4.56, 42.24], [2.72, 1.73, 41.88], [0.03, 6.06, 41.93], [1.31, 7.41, 41.85], [4.1, 2.93, 41.58], [0.04, 0.44, 40.9], [2.8, 4.73, 40.78], [1.84, 1.78, 40.22], [4.53, 6.35, 40.28], [2.72, 7.81, 39.66], [0.11, 3.35, 39.7], [4.12, 0.78, 38.83], [1.43, 5.14, 38.83], [0.07, 6.39, 38.63], [2.76, 2.02, 38.63], [1.01, 7.89, 38.08], [3.7, 3.52, 38.08], [0.07, 0.65, 37.53], [2.76, 5.02, 37.53], [4.12, 6.27, 37.34], [1.43, 1.9, 37.34], [2.75, 8.01, 36.45], [0.07, 3.65, 36.45], [4.54, 0.78, 35.91], [1.85, 5.15, 35.91], [0.07, 6.64, 35.35], [2.75, 2.27, 35.35], [1.43, 8.39, 34.47], [4.12, 4.02, 34.47], [2.76, 5.27, 34.28], [0.07, 0.9, 34.28], [3.7, 6.76, 33.72], [1.01, 2.4, 33.72], [2.76, 8.26, 33.18], [0.07, 3.9, 33.18], [1.43, 5.15, 32.98], [4.12, 0.78, 32.98], [0.07, 6.89, 32.1], [2.75, 2.53, 32.1], [1.85, 8.4, 31.55], [4.54, 4.03, 31.55], [2.75, 5.52, 31.0], [0.07, 1.15, 31.0], [4.12, 7.27, 30.12], [1.43, 2.9, 30.12], [0.07, 4.15, 29.92], [2.76, 8.51, 29.92], [1.01, 5.64, 29.37], [3.7, 1.28, 29.37], [0.07, 7.14, 28.83], [2.76, 2.78, 28.83], [4.12, 4.03, 28.63], [1.43, 8.39, 28.63], [2.78, 5.7, 27.78], [0.08, 1.42, 27.75], [4.53, 7.23, 27.19], [1.8, 2.98, 27.27], [0.02, 4.33, 26.57], [2.73, 0.17, 26.64], [0.89, 6.02, 25.06], [4.09, 1.99, 25.96], [2.66, 3.09, 25.59], [5.22, 7.51, 25.44], [3.51, 4.73, 25.31], [0.84, 0.27, 25.16], [2.63, 6.16, 24.77], [5.28, 1.78, 24.53], [1.33, 2.95, 24.38], [3.61, 7.61, 24.47], [5.26, 4.46, 23.32], [2.58, 0.73, 23.36], [4.27, 2.32, 23.13]], "relaxed_positions_A": [[2.69, 4.23, 6.87], [2.69, 2.74, 6.65], [1.34, 2.2, 7.28], [1.34, 0.54, 7.35], [1.34, 4.35, 8.97], [1.34, 2.72, 8.94], [2.69, 2.19, 9.69], [2.69, 0.54, 9.7], [2.69, 4.37, 11.26], [2.69, 2.72, 11.26], [1.34, 2.18, 12.03], [1.34, 0.53, 12.03], [1.34, 4.37, 13.58], [1.34, 2.72, 13.58], [2.69, 2.18, 14.36], [2.69, 0.53, 14.36], [2.69, 4.37, 15.91], [2.69, 2.72, 15.91], [1.34, 2.18, 16.69], [1.34, 0.53, 16.69], [1.35, 4.36, 18.25], [1.35, 2.72, 18.25], [5.37, 2.18, 19.01], [0.01, 0.53, 19.01], [2.69, 4.33, 20.73], [2.7, 2.72, 20.65], [1.34, 2.09, 21.09], [1.36, 0.57, 21.33], [2.69, 8.59, 6.87], [2.69, 7.11, 6.65], [1.34, 6.56, 7.28], [1.34, 4.9, 7.35], [1.34, 8.72, 8.97], [1.34, 7.09, 8.94], [2.69, 6.56, 9.69], [2.69, 4.9, 9.7], [2.69, 8.73, 11.26], [2.69, 7.08, 11.26], [1.34, 6.55, 12.03], [1.34, 4.9, 12.03], [1.34, 8.73, 13.58], [1.34, 7.08, 13.58], [2.69, 6.55, 14.36], [2.69, 4.9, 14.36], [2.69, 8.73, 15.91], [2.69, 7.08, 15.91], [1.34, 6.55, 16.69], [1.34, 4.9, 16.69], [1.34, 0.02, 18.24], [1.35, 7.09, 18.24], [5.38, 6.55, 18.95], [5.38, 4.91, 19.01], [2.7, 0.03, 20.57], [2.67, 7.08, 20.57], [1.34, 6.41, 21.04], [1.31, 4.93, 21.37], [5.38, 4.23, 6.87], [5.38, 2.74, 6.65], [4.03, 2.2, 7.28], [4.03, 0.54, 7.35], [4.03, 4.35, 8.97], [4.03, 2.72, 8.94], [5.38, 2.19, 9.69], [5.38, 0.54, 9.7], [5.38, 4.37, 11.26], [5.38, 2.72, 11.26], [4.03, 2.18, 12.03], [4.03, 0.53, 12.03], [4.03, 4.37, 13.58], [4.03, 2.72, 13.58], [5.38, 2.18, 14.36], [5.38, 0.53, 14.36], [5.38, 4.37, 15.91], [5.38, 2.72, 15.91], [4.03, 2.18, 16.69], [4.03, 0.53, 16.69], [4.02, 4.36, 18.25], [4.03, 2.72, 18.24], [2.71, 2.2, 19.05], [2.68, 0.54, 18.99], [5.37, 4.36, 20.58], [0.02, 2.73, 20.56], [4.18, 2.04, 21.55], [4.0, 0.47, 21.27], [5.38, 8.59, 6.87], [5.38, 7.11, 6.65], [4.03, 6.56, 7.28], [4.03, 4.9, 7.35], [4.03, 8.72, 8.97], [4.03, 7.09, 8.94], [5.38, 6.56, 9.69], [5.38, 4.9, 9.7], [5.38, 8.73, 11.26], [5.38, 7.08, 11.26], [4.03, 6.55, 12.03], [4.03, 4.9, 12.03], [4.03, 8.73, 13.58], [4.03, 7.08, 13.58], [5.38, 6.55, 14.36], [5.38, 4.9, 14.36], [5.38, 8.73, 15.91], [5.38, 7.08, 15.91], [4.03, 6.55, 16.69], [4.03, 4.9, 16.69], [4.04, 0.02, 18.25], [4.03, 7.09, 18.24], [2.69, 6.52, 18.96], [2.69, 4.9, 19.03], [5.36, 0.02, 20.66], [0.01, 7.09, 20.58], [4.02, 6.46, 21.07], [4.05, 4.97, 21.34], [4.56, 2.95, 44.56], [5.13, 0.82, 44.39], [2.66, 4.01, 44.08], [1.33, 1.86, 43.1], [3.85, 6.01, 43.1], [2.84, 7.41, 42.68], [-0.03, 3.16, 42.94], [3.67, 0.24, 42.49], [0.95, 4.55, 42.25], [2.68, 1.72, 41.89], [-0.02, 6.06, 41.94], [1.27, 7.4, 41.86], [4.05, 2.92, 41.59], [-0.0, 0.43, 40.91], [2.76, 4.72, 40.79], [1.8, 1.77, 40.23], [4.49, 6.34, 40.29], [2.68, 7.8, 39.67], [0.06, 3.34, 39.71], [4.08, 0.77, 38.84], [1.39, 5.14, 38.84], [0.03, 6.38, 38.64], [2.72, 2.01, 38.64], [0.97, 7.88, 38.09], [3.66, 3.51, 38.09], [0.03, 0.64, 37.55], [2.72, 5.01, 37.55], [4.08, 6.26, 37.35], [1.39, 1.89, 37.35], [2.71, 8.0, 36.46], [0.02, 3.64, 36.46], [4.5, 0.78, 35.92], [1.81, 5.14, 35.92], [0.02, 6.63, 35.36], [2.71, 2.26, 35.36], [1.39, 8.38, 34.48], [4.08, 4.01, 34.48], [2.72, 5.26, 34.29], [0.03, 0.89, 34.29], [3.66, 6.76, 33.74], [0.97, 2.39, 33.74], [2.72, 8.25, 33.19], [0.03, 3.89, 33.19], [1.39, 5.14, 32.99], [4.08, 0.77, 32.99], [0.02, 6.88, 32.11], [2.71, 2.52, 32.11], [1.81, 8.39, 31.56], [4.5, 4.02, 31.56], [2.71, 5.51, 31.01], [0.02, 1.14, 31.01], [4.08, 7.26, 30.13], [1.39, 2.89, 30.13], [0.03, 4.14, 29.93], [2.72, 8.51, 29.93], [0.97, 5.64, 29.38], [3.66, 1.27, 29.38], [0.03, 7.13, 28.84], [2.72, 2.77, 28.84], [4.08, 4.02, 28.64], [1.39, 8.38, 28.64], [2.75, 5.72, 27.81], [0.04, 1.42, 27.77], [4.5, 7.23, 27.19], [1.77, 2.97, 27.27], [-0.01, 4.37, 26.64], [2.71, 0.15, 26.68], [0.92, 6.01, 25.13], [4.06, 1.94, 25.95], [2.65, 3.09, 25.61], [5.23, 7.49, 25.46], [3.53, 4.71, 25.31], [0.85, 0.25, 25.16], [2.65, 6.13, 24.77], [5.29, 1.77, 24.55], [1.35, 2.93, 24.36], [3.65, 7.57, 24.43], [5.24, 4.45, 23.4], [2.6, 0.74, 23.42], [4.32, 2.31, 23.12]], "largest_force_eV_per_A": 0.059}, "notes_on_the_results": {"warnings": ["Alone, the slab of CaGeN₂ has states deep in its gap, as a face that isn't fully reconstructed does. Its bare levels, the dipole and the work may therefore be far from a real surface's, and so may the line-up where the crystals hardly bond."]}, "run_times": ["structure search with the learned potential PET-MAD and D3 (192 atoms): 500 s on 16 vCPUs (AMD EPYC).", "r²SCAN+rVV10 potentials and edges of a bulk crystal in our DFT code, 2 runs (4 to 8 atoms): 3 to 5 s each on 16 vCPUs (AMD EPYC).", "HSE06 band edges of a bulk crystal in our DFT code, 2 runs (4 to 8 atoms): 4 to 9 s each on 16 vCPUs (AMD EPYC, Intel Xeon).", "r²SCAN+rVV10 relaxation of a slab in our DFT code, 5 runs (80 to 192 atoms): 124 to 820 s each on 16 vCPUs (Intel Xeon).", "r²SCAN+rVV10 single point of a slab in our DFT code, 5 runs (80 to 192 atoms): 123 to 360 s each on 16 vCPUs (Intel Xeon)."]}